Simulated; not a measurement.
{"property": "segregation of a dopant, solute or vacancy to a planar fault", "host": "Ge", "host_structure": "diamond-cubic", "fault": "intrinsic stacking fault on (1 1 1)", "guest": "Al on a site of Ge, at a charge of −1", "series": ["Guests on sites of Ge at the intrinsic stacking fault on (1 1 1) in diamond-cubic Ge"], "definition": "A segregation energy is that of the cell with the guest at a site, less that with it at the reference, 12.7 Å from the fault's middle. A negative one means that the fault binds the guest. The cell has a uniform background of opposite charge, and no free carriers. The record is for this charge alone, which needn't be the stable one.", "method": "r²SCAN in VASP 6.6.1, with plane waves and PAW, in a fixed periodic cell of 192 sites, in which the faults lie 26 Å apart and the guest 13.9 Å from its images. The learned potential PET-MAD, which knows no charge, relaxed 20 starts, with the guest or its neighbours pushed off each site. r²SCAN relaxed every atom, from each ideal site, shaken and without symmetry. It took the PAW files Ge and Al, and our own optimiser moved the atoms. Any Bader charges are critic2's, on VASP's grid, and any moments are within the PAW spheres. The plane waves had a cutoff of 350 eV, with Gaussian smearing of 0.01 eV, and energies are taken to zero width. The k-mesh was 2×2×1, shifted off Γ. Each final structure was run with and without spin, unless it had closed shells and a gap of over 0.4 eV, and the lower state kept. HSE06 and PBEsol repeated the main sites as single points on r²SCAN's structures, at 350 and 350 eV. The structures were scaled by 1.004 for PBEsol, which brings the pure host to that functional's own volume. HSE06 began from r²SCAN's spin, at the one k-point (¼, ¼, ¼) and with a coarser grid for the orbitals, and its energies add r²SCAN's change from those to its own mesh and grid. There is no spin–orbit coupling, and no vibration or temperature. Neighbours are listed out to 3.00 Å, or to 1.22 times the nearest one's distance if that is more. The clean fault's and the perfect crystal's values are from smaller cells, with their own meshes and cutoffs. VASP's warning BRMIX is harmless where it comes from starting a charged cell with neutral atoms' densities.", "known_errors": "No segregation energy has been checked against a measurement. Wider or longer cells moved ten guests' energies by 0.003 eV (3%) on average, and at most by 0.019. A search with about three times the starts, and harder shakes, changed one of 32 cases drawn at random by over 0.01 eV: an interstitial H, by 0.08. None of those guests had a lone pair. Any checks and tests that are quoted were made in another program, our DFT code, on like cells. On 33 cases in semiconductors, the two programs' segregation energies differed on average by 0.005 eV (2%) in r²SCAN and 0.004 (2%) in HSE06, and at most by 0.04 of 1.5 eV.", "segregation_energy_on_the_site_nearest_the_fault's_middle_eV": {"r2SCAN": 0.003, "HSE06": 0.001, "PBEsol": 0.004}, "agreement": "Every method is within 0.01 of zero.", "lowest_site_near_the_fault": {"height_ang": -2.89, "segregation_energy_eV": {"r2SCAN": -0.003, "HSE06": -0.005, "PBEsol": -0.002}}, "sites": [{"height_ang": -0.41, "segregation_energy_eV": {"r2SCAN": 0.003, "HSE06": 0.001, "PBEsol": 0.004}, "r2SCAN": {"without_the_guest": {"stacking": "hexagonal", "neighbours_ang": "3 Ge at 2.462, 1 Ge at 2.476"}, "neighbours_ang": "3 Ge at 2.456, 1 Ge at 2.469", "move_off_the_site_ang": 0.0, "bader_charge_e": 1.8, "gap_on_a_mesh_that_misses_the_band_edges_eV": 0.77}}, {"height_ang": -2.89, "segregation_energy_eV": {"r2SCAN": -0.003, "HSE06": -0.005, "PBEsol": -0.002}, "r2SCAN": {"without_the_guest": {"stacking": "hexagonal", "neighbours_ang": "3 Ge at 2.460, 1 Ge at 2.476"}, "neighbours_ang": "3 Ge at 2.452, 1 Ge at 2.467", "move_off_the_site_ang": 0.0, "bader_charge_e": 1.8, "gap_on_a_mesh_that_misses_the_band_edges_eV": 0.8}}, {"height_ang": -3.71, "segregation_energy_eV": {"r2SCAN": 0.007}, "r2SCAN": {"without_the_guest": {"stacking": "cubic", "neighbours_ang": "4 Ge at 2.460"}, "neighbours_ang": "4 Ge at 2.453", "move_off_the_site_ang": 0.01, "bader_charge_e": 1.8, "gap_on_a_mesh_that_misses_the_band_edges_eV": 0.79}}, {"height_ang": -10.27, "segregation_energy_eV": {"r2SCAN": -0.001}, "r2SCAN": {"without_the_guest": {"stacking": "cubic", "neighbours_ang": "4 Ge at 2.459"}, "neighbours_ang": "4 Ge at 2.452", "move_off_the_site_ang": 0.0, "bader_charge_e": 1.8, "gap_on_a_mesh_that_misses_the_band_edges_eV": 0.85}}, {"height_ang": -12.73, "role": "the reference", "stands_at_eV": 0.0, "r2SCAN": {"without_the_guest": {"stacking": "cubic", "neighbours_ang": "4 Ge at 2.459"}, "neighbours_ang": "4 Ge at 2.451", "move_off_the_site_ang": 0.0, "bader_charge_e": 1.8, "gap_on_a_mesh_that_misses_the_band_edges_eV": 0.88}}], "clean_fault_r2SCAN": {"energy_mJ_per_m2": 77.3, "expansion_along_the_normal_ang": 0.038, "volume_for_each_site_ang3": 22.94}, "perfect_crystal_r2SCAN": {"space_group": "Fd-3m (227)", "unstrained_cell_to_which_the_indices_refer": {"a_ang": 5.68, "b_ang": 5.68, "c_ang": 5.68, "alpha": 90.0, "beta": 90.0, "gamma": 90.0}, "bulk_modulus_at_fixed_shape_and_sites_GPa": 73, "unstrained_gap_on_its_own_denser_mesh_eV": 0.37}, "structures_r2SCAN": {"about": "The atoms are those nearest the guest, in Å from it, with z along the fault's normal.", "cell_ang": [[12.049, -6.957, 0.0], [0.0, 13.913, 0.0], [0.0, 0.0, 26.272]], "at_a_height_of_-0.41_ang": ["Al 0.000 0.000 0.000", "Ge 2.002 1.157 0.825", "Ge -0.002 -2.314 0.824", "Ge -2.005 1.156 0.824", "Ge -0.002 -0.001 -2.469", "Ge 4.018 0.023 0.017", "Ge 1.989 -3.491 0.017", "Ge 2.028 3.470 0.017", "Ge -1.991 -3.491 0.016", "Ge -2.030 3.469 0.017", "Ge -4.020 0.023 0.016", "Ge 1.991 1.150 -3.312", "Ge 2.021 1.168 3.291", "Ge -0.002 -2.303 -3.312", "Ge -1.996 1.150 -3.312", "Ge -0.001 -2.335 3.291", "Ge -2.023 1.167 3.290", "Ge 0.000 0.001 4.100"], "at_the_reference": ["Al 0.000 0.000 0.000", "Ge 2.001 1.156 -0.816", "Ge 0.000 -2.312 -0.815", "Ge -2.002 1.155 -0.816", "Ge 0.000 0.000 2.452", "Ge -1.993 -1.151 3.289", "Ge 1.994 -1.151 3.289", "Ge 0.000 2.303 3.289", "Ge 2.026 1.170 -3.266", "Ge 0.000 -2.339 -3.266", "Ge 1.992 -3.489 -0.016", "Ge -4.017 0.020 -0.016", "Ge -2.026 1.170 -3.266", "Ge 2.026 3.470 -0.016", "Ge 4.018 0.020 -0.016", "Ge -1.992 -3.489 -0.016", "Ge -2.026 3.470 -0.016"]}, "run_times": ["r²SCAN relaxation of the perfect crystal, in VASP (2 atoms): 169 s on 16 vCPUs (AMD EPYC).", "r²SCAN relaxation of a fault, with single points of it and of the perfect crystal, in VASP (16 atoms): 243 s on 32 vCPUs (AMD EPYC).", "a search of a guest's sites and forms on the learned potential PET-MAD (192 atoms): 72 s on 16 vCPUs (AMD EPYC).", "r²SCAN runs of the wide cell without a guest, in VASP, 2 runs (192 atoms): 571 to 1,916 s each on 32 vCPUs (AMD EPYC, Intel Xeon).", "r²SCAN relaxation and single point of a guest at one site, in VASP, 5 runs (192 atoms): 1,216 to 1,639 s each on 32 vCPUs (AMD EPYC, Intel Xeon).", "HSE06 single points on r²SCAN's structures, in VASP, 3 runs (192 atoms): 2,212 to 3,584 s each on 32 vCPUs (AMD EPYC).", "PBEsol search for the perfect crystal's volume, in VASP (2 atoms): 15 s on 16 vCPUs (AMD EPYC).", "PBEsol single points on r²SCAN's structures, in VASP, 3 runs (192 atoms): 221 to 273 s each on 32 vCPUs (AMD EPYC, Intel Xeon)."]}